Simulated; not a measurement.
{"formula": "Ag6TeO6", "space_group": "R-3", "property": "band gap", "method": {"name": "HSE06, without phonons or spin–orbit coupling, but for the values that name the coupling", "program": "dft", "known_error": "In our tests on 80 compounds of Cu or Ag, HSE06 missed the measured gap by 0.35 eV on average, and was usually too narrow."}, "notes": ["HSE06's band edges were sought on its k-mesh, at points where the ground state's bands lie at or near their edges, and where its own levels pointed to a narrower gap. So a place that symmetry doesn't fix is usually taken from those bands, and is only rough.", "The change that spin–orbit coupling makes to the gap is from HSE06 made self-consistent with it.", "Coordinates of k are in the reciprocal axes of the conventional cell."], "caution": "The crystal's structure or ground state is in some doubt; see the notes after the results.", "structure": {"cell": {"a": 10.262, "c": 6.113}, "sites": [["Ag", "18f", 0.0878, 0.277, 0.6272], ["Te", "3a", 0, 0, 0], ["O", "18f", 0.0869, 0.1768, 0.1897]], "relaxed_in": "r²SCAN", "starting_structure": "a guess, made by putting other elements into another crystal's structure, and relaxing or resizing it with learned potentials"}, "values": {"band_gap_eV": 1.21, "gap_type": "indirect", "valence_top_at": "near k = (0.52, 0.25, 0.14)", "conduction_bottom_at": "Γ", "least_direct_gap_eV": 1.81, "least_direct_gap_at": "Γ", "band_gap_with_spin_orbit_eV": 1.2, "least_direct_gap_with_spin_orbit_eV": 1.78}, "ground_state": {"method": "r²SCAN", "program": "dft", "energy_above_hull_meV_per_atom": 0, "band_gap_eV": 0.43, "band_gap_with_spin_orbit_eV": 0.42, "magnetic_order": "none"}, "notes_on_the_results": {"notes": ["The remaining notes are on the crystal's structure and ground state.", "The crystal's relaxation moved far from the starting structure."]}, "run_times": {"this_property": ["HSE06 single point with band energies, 2 runs (13 atoms): 14 s (3×3×3 k-mesh, bands at 1 k-point) and 44 s (5×5×5 k-mesh, bands at 4 k-points) on 16 vCPUs (AMD EPYC).", "HSE06+SOC single point with band energies (13 atoms, 3×3×3 k-mesh, bands at 1 k-point): 1.7 min on 16 vCPUs (AMD EPYC).", "Together these used 43 vCPU-minutes."]}}